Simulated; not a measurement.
{"title": "Diffusion of Cl through Al₃Sc, as an interstitial", "series": ["Cl in intermetallic compounds, between the sites", "Light impurities in Al₃Sc, between the sites"], "method": "Plane-wave PAW DFT in VASP 6.6.1, in a neutral periodic cell of the ideal crystal, of fixed size, with no spin–orbit coupling. The supercells have no spin, though PBEsol tested the guest's main structures for a moment. The learned potentials PET-OMat-S 1.0 and PET-MAD-S 1.6 proposed structures and shaped the optimiser's steps, and give none of the values. r²SCAN relaxed them with quicker settings: a coarse 2×2×2 k-mesh, a smearing of 0.2 eV, a cutoff of 400 eV, and softer PAW datasets, some with fewer semicore shells. Those also gave the guest's force constants, by central differences with the host held still. Its final energies are single points at 500 eV, with the recommended or harder datasets, on a 5×5×5 mesh in the coarse mesh's density (Harris's energy), extrapolated from a smearing of 0.1 eV to none. For those each structure was given any symmetry that it had within 0.1 Å, and stretched to those datasets' lattice, which was relaxed at 800 eV. r²SCAN+rVV10, PBEsol and RPBE gave single points at those structures on the coarse mesh, stretched to each one's own lattice (for r²SCAN+rVV10 only to first order, by the pressure), and take r²SCAN's correction for the mesh and its force constants. Each relaxed its own gases and elements.", "search": "Between them the potentials found 14 forms and tried 109 paths. r²SCAN's runs on those that could matter numbered 11 for single points, 2 for relaxations and 6 for searches for saddles. Each new saddle that converged was followed down to its ends. Twenty random cases were searched again, harder and from another seed but with the same potentials. They gave no path that was over 0.02 eV (1%) lower. The guest may push out a host atom that stays near, but the crystal has no other defect. In a real film, grain boundaries are often much faster than the lattice.", "definitions": "A migration barrier is the highest saddle of the lowest path found on which the guest can travel without end in those directions, over its lowest form. Directions are on the conventional cell's three axes. The diffusivity is a lone interstitial's, from harmonic transition-state theory for each hop found, summed over the crystal's network of them. It counts only the guest's own vibrations, and leaves out the host's, tunnelling, recrossing, expansion, melting and changes of phase. The theory fails where a barrier is under a few kT, and an error of 0.1 eV is 0.75 decades at 400 °C. The activation energy and D₀ are those of the tangent to ln D against 1/kT. The permeability is the interstitials' steady flux times a film's thickness, with 1 bar of each named gas on one side and no guest on the other. It assumes a dilute solution, surfaces in equilibrium with the gases, and that no compound of the guest forms, so under a reactive gas it's only a coefficient, to be scaled down to the guest's real activity. A relaxation volume is the defect's swelling of the crystal at a fixed shape: the rise in the cell's pressure times its volume, over the bulk modulus for an even scaling of the perfect crystal. A free crystal's can differ much where the crystal is anisotropic or its atoms shift under pressure, and a small one even in sign. The strain energy is roughly what the even swelling would release, and hasn't been taken off.", "known_errors": "We found no sound measurement for this sort of guest and host, so these values are unchecked. In tests, a still finer mesh moved barriers by up to 0.04 eV (3%) in eight cases, harder datasets at 600 eV by up to 0.01 eV (1%) in six, and a self-consistent density by as much in five. The fine mesh's own correction can be 0.2 eV (about 10%), so the path that the coarse one chose may not be quite the lowest. The cell's size wasn't tested. Relaxation volumes come from the coarse mesh, and were up to 12% off for five interstitials, and probably about 20% for copper's vacancy, though one doubtful test gave 50%. A hop that seemed to lie well under the highest had only one single point, which can miss its top.", "host": {"name": "Al₃Sc", "structure": "Cu₃Au type", "space_group": "Pm-3m (221)", "r²SCAN lattice constants, Å": [4.087, 4.087, 4.087], "r²SCAN bulk modulus, under a uniform stretch with no relaxation, GPa": 92, "supercell": "108 sites, about 12 Å or more from their images", "formation energy, eV per atom": {"r²SCAN": -0.49, "r²SCAN+rVV10": -0.49, "PBEsol": -0.47, "RPBE": -0.44}, "r²SCAN mean Bader charges, e": {"Al": -0.42, "Sc": 1.25}}, "traps": "In r²SCAN, the Al vacancy binds this guest by 3.42 eV. In r²SCAN, the Sc vacancy binds this guest by 2.54 eV. With vacancies in equilibrium, r²SCAN has at most about 10^-15 of the guests as interstitials at 400 °C. So a measured diffusivity would be that much lower, unless the guest moves faster with vacancies, which wasn't calculated. Such traps lower the effective diffusivity, but not the steady permeation by interstitials.", "values": {"migration barrier in all three dimensions, eV": {"static": {"r²SCAN": 0.5, "r²SCAN+rVV10": 0.5, "PBEsol": 0.34, "RPBE": 0.48}, "with zero-point energies": {"r²SCAN": 0.51, "r²SCAN+rVV10": 0.51, "PBEsol": 0.34, "RPBE": 0.49}}, "agreement": "r²SCAN, r²SCAN+rVV10, PBEsol and RPBE put the lowest static barrier from 0.34 to 0.50 eV, a spread of 32% of r²SCAN's value.", "diffusivity": {"log₁₀ D, with D in m²/s": {"100 °C": {"r²SCAN": -14.1, "r²SCAN+rVV10": -14.1, "PBEsol": -11.9, "RPBE": -13.8}, "400 °C": {"r²SCAN": -11.1, "r²SCAN+rVV10": -11.0, "PBEsol": -9.8, "RPBE": -10.9}, "800 °C": {"r²SCAN": -9.7, "r²SCAN+rVV10": -9.7, "PBEsol": -8.9, "RPBE": -9.6}}, "activation energy at 400 °C, eV": {"r²SCAN": 0.5, "r²SCAN+rVV10": 0.5, "PBEsol": 0.34, "RPBE": 0.48}, "log₁₀ D₀ at 400 °C, with D₀ in m²/s": {"r²SCAN": -7.3, "r²SCAN+rVV10": -7.3, "PBEsol": -7.3, "RPBE": -7.3}}, "log₁₀ of the permeability, in atoms m⁻¹ s⁻¹": {"under Cl₂": {"100 °C": {"r²SCAN": -34.3, "r²SCAN+rVV10": -32.6, "PBEsol": -29.5, "RPBE": -34.8}, "400 °C": {"r²SCAN": -11.0, "r²SCAN+rVV10": -10.0, "PBEsol": -8.3, "RPBE": -11.3}, "800 °C": {"r²SCAN": -0.1, "r²SCAN+rVV10": 0.5, "PBEsol": 1.6, "RPBE": -0.3}}, "under HCl and H₂": {"100 °C": {"r²SCAN": -47.6, "r²SCAN+rVV10": -45.8, "PBEsol": -42.3, "RPBE": -47.3}, "400 °C": {"r²SCAN": -18.6, "r²SCAN+rVV10": -17.5, "PBEsol": -15.6, "RPBE": -18.4}, "800 °C": {"r²SCAN": -5.0, "r²SCAN+rVV10": -4.3, "PBEsol": -3.1, "RPBE": -4.9}}}}, "the lowest form, in r²SCAN": {"form": "The guest lies 1.25 Å from the nearest site, which is one of Al. Site with no atom of its own within 0.7 Å: Al (1.3 Å from the guest). An atom of Al (2.2 Å from the guest) lies off the sites, or shares one.", "guest's nearest atoms' distances, Å": {"Al": [2.21, 2.24, 2.65, 2.65], "Sc": [2.62, 2.62]}, "guest's Bader charge, e": -1.35, "guest's Bader volume, Å³": 19.7, "quanta of the guest's vibrations, meV": [16, 26, 38], "relaxation volume, Å³": 30.2, "strain energy of the fixed cell, eV": 0.14, "atoms around the guest (x y z from it, Å)": "Al -0.88 0.00 -2.03; Al 1.86 0.00 1.25; Sc 1.31 -2.03 -1.03; Sc 1.31 2.03 -1.03; Al -0.79 -2.27 1.13; Al -0.79 2.27 1.13; Al -2.82 0.00 1.03; Al -0.69 0.00 3.05; Al 1.47 0.00 -3.16"}, "the highest saddle for travel in all three dimensions, in r²SCAN": {"on a hop in which": "the guest moves 2.05 Å and an atom of Al moves 2.02 Å", "form": "The guest lies 1.4 Å from the nearest site, which is one of Al. Site with no atom of its own within 0.7 Å: Al (1.4 Å from the guest). An atom of Al (2.1 Å from the guest) lies off the sites, or shares one.", "guest's nearest atoms' distances, Å": {"Al": [2.14, 2.4, 2.4], "Sc": [2.4, 2.4]}, "guest's Bader charge, e": -1.4, "guest's Bader volume, Å³": 19.2, "quanta of the guest's vibrations across the path, meV": [42, 43], "relaxation volume, Å³": 32.3, "strain energy of the fixed cell, eV": 0.16, "atoms around the guest (x y z from it, Å)": "Al 0.00 0.00 -2.14; Al 2.23 0.00 0.88; Al -2.23 0.00 0.88; Sc 0.00 -2.28 0.74; Sc 0.00 2.28 0.74; Al 0.00 0.00 2.86; Al 2.04 -2.10 -1.46; Al -2.04 -2.10 -1.46; Al 2.04 2.10 -1.46; Al -2.04 2.10 -1.46"}, "path": {"about": "These hops can be repeated without end, with any steps between forms that differ by under 0.35 Å, which are taken to have no barrier and aren't listed. Energies here are r²SCAN's with the quicker settings, which can be 0.1 eV or more off, over form A, which is the lowest. A form with no energy wasn't fully relaxed in DFT, and its shape may be a learned potential's.", "forms": {"A": {"energy, eV": 0.0, "form": "The guest lies 1.25 Å from the nearest site, which is one of Al. Site with no atom of its own within 0.7 Å: Al (1.3 Å from the guest). An atom of Al (2.2 Å from the guest) lies off the sites, or shares one.", "guest's nearest atoms' distances, Å": {"Al": [2.21, 2.24, 2.65, 2.65], "Sc": [2.62, 2.62]}}, "B": {"energy, eV": 0.01, "form": "The guest lies 1.67 Å from the nearest site, which is one of Al.", "guest's nearest atoms' distances, Å": {"Al": [2.23, 2.23, 2.23], "Sc": [2.45]}}}, "hops": [{"from": "A", "to": "B", "in which": "the guest moves 0.78 Å", "top, eV": 0.02}, {"from": "B", "to": "A", "in which": "the guest moves 0.78 Å", "top, eV": 0.02}, {"from": "A", "to": "A", "in which": "the guest moves 2.05 Å and an atom of Al moves 2.02 Å", "top, eV": 0.48}]}, "run_times": ["a perfect crystal, relaxed in r²SCAN in VASP, 4 runs (1 to 4 atoms): 45 to 265 s each on 32 vCPUs (AMD EPYC).", "a perfect crystal, relaxed in PBEsol in VASP, 3 runs (1 to 4 atoms): 27 to 106 s each on 32 vCPUs (AMD EPYC).", "a perfect crystal, relaxed in RPBE in VASP, 3 runs (1 to 4 atoms): 27 to 97 s each on 32 vCPUs (AMD EPYC).", "a perfect crystal, relaxed in r²SCAN+rVV10 in VASP, 3 runs (1 to 4 atoms): 52 to 306 s each on 32 vCPUs (AMD EPYC).", "a reference gas, relaxed in r²SCAN in VASP, with its vibrations, 3 runs (2 atoms): 197 to 272 s each on 16 vCPUs (AMD EPYC).", "a reference gas, relaxed in PBEsol in VASP, with its vibrations, 3 runs (2 atoms): 118 to 195 s each on 16 vCPUs (AMD EPYC).", "a reference gas, relaxed in RPBE in VASP, with its vibrations, 3 runs (2 atoms): 90 to 118 s each on 16 vCPUs (AMD EPYC).", "a reference gas, relaxed in r²SCAN+rVV10 in VASP, with its vibrations, 3 runs (2 atoms): 550 to 918 s each on 16 vCPUs (AMD EPYC).", "single points in r²SCAN and r²SCAN+rVV10 in VASP, with Bader charges by critic2, and r²SCAN's levels on the fine mesh, 4 runs (108 to 109 atoms): 1,642 to 2,433 s each on 32 vCPUs (AMD EPYC, Intel Xeon).", "a PBEsol single point in VASP, on the coarse mesh, 4 runs (108 to 109 atoms): 322 to 510 s each on 16 vCPUs (AMD EPYC, Intel Xeon).", "a RPBE single point in VASP, on the coarse mesh, 4 runs (108 to 109 atoms): 428 to 627 s each on 16 vCPUs (AMD EPYC, Intel Xeon).", "a search for forms and paths with the learned potential PET-OMat-S 1.0, which only proposes structures (109 atoms): 486 s on 8 vCPUs (AMD EPYC).", "a search for forms and paths with the learned potential PET-MAD-S 1.6, which only proposes structures (109 atoms): 915 s on 8 vCPUs (AMD EPYC).", "the choice of the next runs, with any further paths from the learned potential PET-OMat-S 1.0, 8 runs: 2 to 149 s each on 4 vCPUs (AMD EPYC, Intel Xeon).", "a r²SCAN single point in VASP, to screen a proposed structure, 11 runs (109 atoms): 337 to 1,182 s each on 16 vCPUs (AMD EPYC, Intel Xeon).", "a r²SCAN relaxation in VASP, with the guest's force constants, 2 runs (109 atoms): 2,147 to 4,859 s each on 32 vCPUs (AMD EPYC).", "a r²SCAN search for a saddle in VASP, with the guest's force constants and a descent to its ends, 3 runs (109 atoms): 1,807 to 3,231 s each on 32 vCPUs (AMD EPYC, Intel Xeon).", "a r²SCAN search for a saddle in VASP, from an elastic band, with the guest's force constants and a descent to its ends, 3 runs (109 atoms): 6,196 to 23,342 s each on 32 vCPUs (AMD EPYC, Intel Xeon).", "PBEsol single points in VASP, with and without spin, 2 runs (109 atoms): 1,060 to 1,366 s each on 16 vCPUs (AMD EPYC)."]}